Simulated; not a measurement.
{"formula": "La2Ni15Au2", "space_group": "R-3m", "property": "Bader charges", "method": {"name": "r²SCAN, with Bader's analysis of the density", "program": "our DFT code", "known_error": "In our tests on over 100 crystals, our DFT code's and VASP's mean charges of an element differed by 0.01 e in the median, and by about 0.3 e at most, in perchlorates, where our DFT code's match a calculation with all the electrons."}, "notes": ["Sites are numbered by element in the order of the structure's list, and are given only where an element's atoms differ by 0.05 e or more.", "A Bader charge is not an oxidation state: in a salt it's usually smaller, and in an alloy it also counts how the atoms share the space.", "Our own script averages the atoms' charges, and gives any maximum of the density on a bond between two like atoms of a non-metal or metalloid to those atoms.", "Electrons between the atoms, as in an electride, count as an atom's unless the density has a maximum there.", "The values leave out spin–orbit coupling.", "The remaining notes are on the crystal's structure and ground state.", "r²SCAN can give a metal moments that are too large, or that the real one lacks, and can choose the wrong order."], "structure": {"cell": {"a": 8.499, "c": 12.263}, "sites": [["La", "6c", 0, 0, 0.3488], ["Ni", "9d", 0.5, 0, 0.5], ["Ni", "18f", 0.2944, 0, 0], ["Ni", "18h", 0.168, 0.832, 0.1778], ["Au", "6c", 0, 0, 0.1075]], "relaxed_in": "r²SCAN", "starting_structure": "a guess, made by putting other elements into a known structure and scaling its cell"}, "values": {"mean_charges_e": {"La": 1.51, "Ni": -0.14, "Au": -0.5}, "charges_of_unlike_sites_e": {"Ni1": -0.06, "Ni2": -0.11, "Ni3": -0.19}, "mean_basin_volumes_Å3": {"La": 18.9, "Ni": 12.2, "Au": 17.2}}, "ground_state": {"method": "r²SCAN", "program": "our DFT code", "energy_above_hull_meV_per_atom": 103, "magnetic_order": "ferromagnetic"}, "run_times": {"this_property": ["Our DFT code, r²SCAN single point with Bader charges (19 atoms, 400 k-points, spin-polarised): 2.8 min on 16 vCPUs (Intel Xeon)."]}}